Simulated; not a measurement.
{"property": "binding of a point defect to a dislocation", "host": "Mo", "host_structure": "bcc", "dislocation": "1/2⟨111⟩ edge dislocation", "burgers_vector": "1/2⟨111⟩, 2.71 Å long", "line": "⟨112⟩", "glide_plane": "{110}", "defect": "Pt in place of Mo", "series": ["Substitutes for Mo, and its vacancy, at the 1/2⟨111⟩ edge dislocation in Mo, by defect", "Pt in place of Mo at the dislocations of Mo, by dislocation", "Substitutional Pt at the 1/2⟨111⟩ edge dislocation in bcc elements, by host"], "definition": "The defect's energy in the perfect crystal less that at its best place found at the core, each over the same cell without it, so that a positive value means attraction. The defect is defined by the atoms added and removed, and may take any shape.", "cell": "A periodic cell of 609 atoms, 7.7 Å long along the line, has two straight dislocations of opposite sign. Each lies 24 Å from the nearest other, and the cell was strained to cancel its mean normal stresses across the line, which leaves shear stresses of up to 0.1 GPa. One dislocation takes the defect.", "method": "Plane-wave PAW DFT in our DFT code, at 0 K, with no vibrations or spin–orbit coupling. Every run has a cutoff of 330 eV (the middle of its fade, and below the program's default for many elements) and Gaussian smearing of 0.25 eV. PBEsol relaxed the structures, at its own lattice. The values in r²SCAN and RPBE are single points on those, scaled to each one's own volume. Each supercell's energy follows our DFT code's search for lower electronic states, magnetic ones included. The reference is a perfect supercell of 216 atoms with the same length along the line. Forces are under 0.02 eV/Å, with the atoms over 11 Å across the line from the defect held, on a 1×1×2 k-mesh that is shifted by a quarter step. Half-shifted meshes of 2×2×8 and 3×3×8 in the two cells, run from the same moments with no new search, change PBEsol's binding by +0.07 eV, which is added to each method's value. They also decide between places within 0.08 eV.", "search": "At the core the learned potential PET-MAD made 48 relaxations, from unlike sites and from random leaps. DFT relaxed 6 structures: the lowest of those and some sites picked for their strain or bonding. The perfect crystal was searched likewise, with 1 in DFT.", "known_errors": "This kind of calculation narrowly missed its check against measurements. r²SCAN gave 9 of 13 bindings within a factor of 1.5 (median error 18%), while H in Al, N in Fe, O in Ta and Ag in Al were 36 to 70% too weak. Differences between like cases had 13 of 16 signs right, but a median error of 53%, where 50% was allowed. That covers only the hosts Al, Fe, Ni, Cu, Ag, Ta and W. In a test with embedded-atom potentials, this cell bound a vacancy 6% more strongly in W and 2% more strongly in Fe than a cell over twice as wide. In 5 DFT repeats, a line at least half as long again changed the binding by 0.015 eV (3%) on average. In 11 random cases, a search twice as wide and from another seed changed none by over 0.03 eV (3%). On nine bindings in Al, Cu, Mo and W, eight of them in smaller cells, r²SCAN in VASP differed by 0.012 eV (2%) on average, and by at most 0.035 eV (9%). On 27 in Al, Nb and Ta it differed by 0.029 eV (4%) on average, and most for Fe, whose moments differed too: by 0.12 eV (14%) in Ta, and by 0.23 eV in Nb, where our DFT code found no binding. In 58 tests of r²SCAN, PBEsol and RPBE on small cells, these settings gave forces within 0.5% of those at 600 eV with the default cores.", "binding_energy_eV": {"PBEsol": 1.04, "r²SCAN": 1.11, "RPBE": 1.0}, "agreement": "All find attraction. They span 0.11 eV, or 10% of their mean size.", "by_place": {"about": "PBEsol's binding at each unlike place that it relaxed, on the relaxations' mesh, plus the finer meshes' change of the best place's binding. So the other rows can be 0.1 eV off.", "columns": ["x from the core's middle (Å)", "y", "the clean site's volume (% over the crystal's)", "nearest atoms", "binding (eV)"], "rows": [[-0.2, -0.7, -3.3, "12 Mo at 2.53–2.99 Å", 1.04], [-1.1, -0.7, -3.2, "12 Mo at 2.53–3.03 Å", 0.97], [0.3, 1.8, 15.5, "12 Mo at 2.66–3.31 Å", 0.84], [-1.9, -0.6, -2.7, "12 Mo at 2.54–3.08 Å", 0.81], [-0.2, -2.9, -4.9, "14 Mo at 2.65–3.11 Å", 0.1], [-4.7, -13.9, 0.0, "14 Mo at 2.76–3.10 Å", -0.03, "between the dislocations"]]}, "structures_in_PBEsol": {"about": "Of the main states. Atoms are given in Å from the guest, with z along the line, and at the core y normal to {110}. The crystal's nearest neighbours are 2.71 Å apart. A Löwdin charge depends on its basis, and suits only a comparison of the two places.", "clean_core": {"atoms_unlike_the_crystal's_by_common_neighbour_analysis_in_7.67_ang_of_line": {"other": 12}}, "at_the_core": {"ang_from_the_core's_middle": 0.7, "side": "the extra half-plane's (compressed)", "clean_site's_Voronoi_volume_percent_over_the_crystal's": -3.3, "nearest_atoms": "12 Mo at 2.53–2.99 Å", "ang_off_its_site": 0.07, "host_atoms_that_moved_over_0.3_bonds": 0, "Lowdin_charge_e": 0.37, "moment_added_to_the_cell_muB": 0.0, "atoms": ["Pt 0.00 0.00 0.00", "Mo 2.52 0.21 0.11", "Mo -2.52 0.23 -0.10", "Mo -0.88 -2.17 1.30", "Mo 0.88 -2.18 -1.29", "Mo 0.82 0.08 2.64", "Mo -0.82 0.09 -2.64", "Mo 0.63 2.38 1.30", "Mo -0.66 2.38 -1.29", "Mo 1.62 0.11 -2.40", "Mo -1.61 0.12 2.40", "Mo -1.71 -2.09 -1.27", "Mo 1.71 -2.10 1.28", "Mo 2.73 2.50 -1.21", "Mo -2.75 2.51 1.22"]}, "in_the_perfect_crystal": {"nearest_atoms": "14 Mo at 2.77–3.08 Å", "ang_off_its_site": 0.0, "host_atoms_that_moved_over_0.3_bonds": 0, "Lowdin_charge_e": 0.33, "moment_added_to_the_cell_muB": 0.0, "atoms": ["Pt 0.00 0.00 0.00", "Mo 0.92 -2.26 -1.31", "Mo 2.77 0.00 0.01", "Mo -0.92 -2.26 1.31", "Mo -0.92 2.26 1.31", "Mo 0.92 0.00 2.61", "Mo -2.77 0.00 -0.01", "Mo -0.92 0.00 -2.61", "Mo 0.92 2.27 -1.31", "Mo 1.78 0.01 -2.49", "Mo -1.78 0.00 2.49", "Mo 1.77 -2.17 1.26", "Mo -1.78 -2.17 -1.25", "Mo 1.77 2.18 1.25", "Mo -1.77 2.18 -1.26"]}}, "run_times": ["PBEsol relaxation of the host alone in the dipole's cell, with a search for lower electronic states, in our DFT code (609 atoms): 185 s on one H200.", "a search of a defect's sites and shapes, with the learned potential PET-MAD, 2 runs (216 to 609 atoms): 59 to 183 s each on 16 vCPUs (AMD EPYC, Intel Xeon).", "PBEsol relaxation of the defect in the dipole's cell, with a search for lower electronic states, in our DFT code, 4 runs (609 atoms): 159 to 171 s each on one H200.", "PBEsol relaxation of the defect in the dipole's cell, with a search for lower electronic states, in our DFT code, 2 runs (609 atoms): 169 to 200 s each on one H100.", "PBEsol single point of the host alone in the dipole's cell, on a finer mesh, in our DFT code (609 atoms): 98 s on one H100.", "PBEsol single point of the defect in the dipole's cell, on a finer mesh, in our DFT code (609 atoms): 96 s on one H100.", "PBEsol single point of the defect in the dipole's cell, on a finer mesh, in our DFT code (609 atoms): 80 s on one H200.", "r²SCAN single point of the defect in the dipole's cell, with a search for lower electronic states, in our DFT code (609 atoms): 350 s on one H100.", "r²SCAN single point of the host alone in the dipole's cell, with a search for lower electronic states, in our DFT code (609 atoms): 339 s on one H100.", "RPBE single point of the defect in the dipole's cell, with a search for lower electronic states, in our DFT code (609 atoms): 146 s on one H200.", "RPBE single point of the host alone in the dipole's cell, with a search for lower electronic states, in our DFT code (609 atoms): 151 s on one H200.", "PBEsol relaxation of the host alone in the perfect supercell, with a search for lower electronic states, in our DFT code (216 atoms): 730 s on 16 vCPUs (AMD EPYC).", "PBEsol relaxation of the defect in the perfect supercell, with a search for lower electronic states, in our DFT code (216 atoms): 1,124 s on 16 vCPUs (AMD EPYC).", "PBEsol single point of the host alone in the perfect supercell, on a finer mesh, in our DFT code (216 atoms): 25 s on one H200.", "PBEsol single point of the defect in the perfect supercell, on a finer mesh, in our DFT code (216 atoms): 24 s on one H200.", "r²SCAN single point of the defect in the perfect supercell, with a search for lower electronic states, in our DFT code (216 atoms): 1,874 s on 16 vCPUs (AMD EPYC).", "r²SCAN single point of the host alone in the perfect supercell, with a search for lower electronic states, in our DFT code (216 atoms): 1,361 s on 16 vCPUs (AMD EPYC).", "RPBE single point of the defect in the perfect supercell, with a search for lower electronic states, in our DFT code (216 atoms): 852 s on 16 vCPUs (AMD EPYC).", "RPBE single point of the host alone in the perfect supercell, with a search for lower electronic states, in our DFT code (216 atoms): 723 s on 16 vCPUs (AMD EPYC)."]}